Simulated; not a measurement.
{"material": "Pm-3m TiRu(110) on Pm-3m K₃OI(110)", "family": "metals on semiconductors and insulators", "design": {"substrate": "K3OI", "film": "TiRu", "fit": 1}, "method": "One abrupt interface between two stoichiometric slabs in vacuum, at 0 K, with the film strained to the substrate. Indices are on the axes of each space group's standard setting. Each crystal was relaxed beforehand in r²SCAN+rVV10 in VASP. The learned potential PET-MAD ranked its faces and endings, and with D3 chose the arrangement, and but for magnetic metals and some other magnets set the film's thinning and inner displacements and each slab's far face, which DFT holds as they are. r²SCAN+rVV10 in our DFT code (PAW, 480 eV, dipole correction) relaxed up to 6 Å on each side of the interface, and the same atoms of each slab alone, for up to three pairs of endings. The values are those of the pair with the highest work of separation less the cost of its two cuts, which is the potential's less what the bare slabs gain in DFT. Band edges are those of the unstrained bulk crystals in HSE06, plus any spin–orbit shift from r²SCAN in VASP, lined up by the atoms' potentials in each slab's middle, and followed to the interface along any field there.", "check_against_measurements": {"summary": "The barriers were compared with published measurements on 249 pairs, whatever face was measured and with a pair's two barriers related by its measured gap, and were 0.45 eV off for electrons and 0.53 for holes (root mean square), with the largest misses on wide gaps. Their differences between two substrates under one metal beat predicting none, though for electrons only narrowly without the gaps of over 5 eV, but those between two metals on one substrate didn't: they were 0.44 eV off against 0.38, though 70% of those measured at 0.2 eV or more had the right sign. The works were compared with those of 62 pairs, mostly from liquid drops on ceramics or glass and then raised by 28% (the median by which the solid metals' calculated surface energies exceed their liquids' measured surface tensions), and were 0.76 J/m² too high on average, most of all on nitrides, SiC and diamond, and their differences were worse than predicting none (1.04 against 0.54 J/m²). The dipole is unchecked. Where two metals' barriers were calculated to differ by 0.65 eV or more, the measured difference was typically a third of that, so a ranking of metals is the calculation's, and may not hold in real contacts. The 25 electron barriers that were calculated at 0.6 eV or less, with 1.5 eV or more for holes, were 0.5 eV too low on average. About a fifth of the library was added after this comparison: most of its magnets, ordered alloys and semimetals, every crystal of over 24 atoms, and those with Pr, Nd or a noble gas. Eleven electron barriers with those metals, seven of them Cr's, were then 0.77 eV off, or 0.43 without Cr on BN, which was 2.2 eV too low. Three more were stopped unfinished.", "properties": {"electron barrier": {"bar": "missed, with an error in a change of substrate of 0.63 eV, against a bar of 0.40 and 1.31 for predicting no change", "least_change_taken_as_resolved": "0.65 eV"}, "hole barrier": {"bar": "missed, with an error in a change of substrate of 0.80 eV, against a bar of 0.40 and 1.71 for predicting no change", "least_change_taken_as_resolved": "0.8 eV"}}, "failed": {"a barrier's change between two metals on one substrate": "an error of 0.44 eV, against a bar of 0.40 and 0.38 for predicting no change", "work of separation": "an error in a change of 1.04 J/m², against a bar of 0.45 and 0.54 for predicting no change"}}, "known_limit": "Against measurements of liquid metals on crystals with a gap, this method's works of separation did worse than predicting no change. They are those of ideal, clean faces, and can be many times the measured ones, above all on diamond, SiC and nitrides.", "warnings": ["Nothing tests how far the two crystals would react in time, or whether this interface could be grown. Other faces, endings or oxygen contents can give very different values."], "caution": "Some of these results are doubtful; see the notes after them.", "substrate": {"formula": "K3OI", "space_group": "Pm-3m", "lattice_lengths_A": [5.258, 5.258, 5.258], "face": "(110)", "cells_in_the_ending": 1, "outer_planes_before_relaxing": "K, KOI at 1.9 Å (the cut goes through a plane of K₂, and leaves it partly filled, with K)", "on_the_relaxed_bare_face": "each element's outermost atom lies at a depth of 0.0 Å for K, 1.5 Å for I and 1.6 Å for O", "hse06_gap_eV": 2.36, "r2scan_rvv10_gap_without_spin_orbit_coupling_eV": 1.57, "spin_orbit_coupling_included": true, "bare_ionisation_energy_eV": 2.1, "bare_electron_affinity_eV": -0.26}, "film": {"formula": "TiRu", "space_group": "Pm-3m", "lattice_lengths_A": [3.064, 3.064, 3.064], "face": "(110)", "cells_in_the_ending": 1, "outer_planes_before_relaxing": "TiRu, TiRu at 2.2 Å", "on_the_relaxed_bare_face": "each element's outermost atom lies at a depth of 0.0 Å for Ti and 0.2 Å for Ru", "note": "The lattice lengths are the unstrained crystal's, and the bare levels the strained film's.", "bare_work_function_eV": 4.65}, "fit": "3 cells of TiRu(110) on 1 of K₃OI(110), with [1-11] along [001], in 39.1 Å² and 61 atoms; the film is strained by −0.9% and −0.9% in the plane and +0.8% along its normal", "values": {"electron_barrier_eV": 1.82, "hole_barrier_eV": 0.54, "work_of_separation_J_per_m2": 0.51, "shortest_distance_across_A": 3.22, "interface_dipole_eV": 3.09}, "standard_errors": {"electron_barrier_eV": 0.2, "hole_barrier_eV": 0.2, "interface_dipole_eV": 0.2}, "definitions": {"electron_barrier_eV": "The substrate's conduction edge less the Fermi level.", "hole_barrier_eV": "The Fermi level less the substrate's valence edge.", "work_of_separation_J_per_m2": "The energy to part the interface into two relaxed slabs, with the film still strained.", "shortest_distance_across_A": "The shortest distance between an atom of the substrate and one of the film.", "interface_dipole_eV": "How far joining raises the film's levels against the substrate's, from where a common vacuum level puts them.", "standard_errors": "Rough allowances for tied endings, a field in a slab, charge in r²SCAN's bands or a semimetal's gap on the k-mesh. They aren't statistical, and leave out the method's own error."}, "search": ["the learned potential PET-MAD, with D3's dispersion, relaxed 32 placings, and has a work of separation of 0.60 J/m² for this one", "K₃OI ends, before relaxing and in one cell of its face, in K, KOI at 1.9 Å (the cut goes through a plane of K₂, and leaves it partly filled, with K)", "TiRu ends, before relaxing and in one cell of its face, in TiRu, TiRu at 2.2 Å"], "other_endings": [], "bonding": "shortest distance across 3.22 Å (Ru–K, the film's atom first); contacts within 1.17 times their covalent radii and 0.7 Å of both atoms' shortest: Ru–K 5.1 per nm² at 3.22–3.90 Å, Ti–K 7.7 per nm² at 3.75–4.22 Å", "structure": {"cell_A": [[5.258, 0.0, 0.0], [0.0, 7.436, 0.0], [0.0, 0.0, 44.8]], "symbols": "K K O I K K K O I K K K O I K K K O I K K K O I K Ti Ru Ti Ru Ti Ru Ti Ru Ti Ru Ti Ru Ti Ru Ti Ru Ti Ru Ti Ru Ti Ru Ti Ru Ti Ru Ti Ru Ti Ru Ti Ru Ti Ru Ti Ru", "substrate_atoms": 25, "positions_from_the_learned_potential_A": [[2.63, 5.53, 6.56], [0.0, 3.36, 8.12], [2.62, 3.78, 8.19], [0.0, 7.2, 8.14], [2.62, 1.71, 9.81], [2.63, 5.49, 10.11], [0.0, 0.0, 11.83], [2.63, 0.0, 11.83], [0.0, 3.72, 11.83], [2.63, 5.58, 13.69], [2.63, 1.86, 13.69], [0.0, 3.72, 15.55], [2.63, 3.72, 15.55], [0.0, 0.0, 15.55], [2.63, 1.86, 17.41], [2.63, 5.58, 17.41], [0.01, 0.02, 19.27], [2.63, 7.43, 19.21], [0.0, 3.7, 19.17], [2.63, 5.43, 21.03], [2.62, 1.81, 21.33], [0.01, 3.28, 23.75], [2.66, 3.77, 23.02], [5.23, 7.29, 22.71], [2.57, 5.86, 24.36], [4.93, 2.45, 38.24], [4.05, 4.92, 38.07], [3.18, 3.69, 36.09], [0.55, 3.68, 36.02], [4.92, 2.44, 33.87], [4.05, 4.92, 33.84], [3.17, 3.68, 31.7], [0.55, 3.68, 31.7], [4.92, 2.45, 29.46], [4.05, 4.92, 29.53], [3.18, 3.67, 27.28], [0.54, 3.7, 27.46], [1.42, 4.93, 38.24], [0.55, 7.4, 38.07], [4.93, 6.17, 36.09], [2.3, 6.16, 36.02], [1.42, 4.92, 33.87], [0.55, 7.4, 33.84], [4.93, 6.16, 31.7], [2.3, 6.16, 31.71], [1.43, 4.91, 29.47], [0.54, 7.4, 29.53], [4.93, 6.16, 27.35], [2.3, 6.16, 27.5], [3.18, 7.41, 38.24], [2.3, 2.44, 38.07], [1.42, 1.21, 36.09], [4.05, 1.2, 36.02], [3.17, 7.4, 33.87], [2.3, 2.44, 33.84], [1.42, 1.21, 31.7], [4.05, 1.2, 31.71], [3.17, 7.41, 29.48], [2.29, 2.44, 29.52], [1.42, 1.21, 27.31], [4.04, 1.21, 27.47]], "relaxed_positions_A": [[2.63, 5.53, 6.56], [0.0, 3.36, 8.12], [2.62, 3.78, 8.19], [0.0, 7.2, 8.14], [2.62, 1.71, 9.81], [2.63, 5.49, 10.11], [0.0, 0.0, 11.83], [2.63, 0.0, 11.83], [0.0, 3.72, 11.83], [2.63, 5.58, 13.69], [2.63, 1.86, 13.69], [0.0, 3.72, 15.55], [2.63, 3.72, 15.55], [0.0, 0.0, 15.55], [2.63, 1.86, 17.41], [2.63, 5.58, 17.41], [-0.01, 0.03, 19.27], [2.62, 7.44, 19.22], [-0.0, 3.69, 19.17], [2.62, 5.47, 20.99], [2.61, 1.82, 21.3], [-0.01, 3.33, 23.65], [2.63, 3.81, 22.92], [5.22, 7.32, 22.72], [2.55, 5.85, 24.33], [4.94, 2.44, 38.27], [4.06, 4.91, 38.1], [3.18, 3.68, 36.12], [0.55, 3.68, 36.05], [4.93, 2.44, 33.9], [4.06, 4.92, 33.87], [3.18, 3.68, 31.71], [0.55, 3.68, 31.73], [4.94, 2.44, 29.51], [4.06, 4.91, 29.57], [3.19, 3.67, 27.32], [0.55, 3.68, 27.49], [1.43, 4.92, 38.27], [0.56, 7.39, 38.1], [4.94, 6.16, 36.12], [2.31, 6.15, 36.05], [1.43, 4.92, 33.9], [0.55, 7.39, 33.87], [4.94, 6.16, 31.71], [2.31, 6.15, 31.73], [1.43, 4.91, 29.51], [0.55, 7.4, 29.57], [4.94, 6.15, 27.35], [2.31, 6.16, 27.53], [3.19, 7.4, 38.27], [2.31, 2.44, 38.1], [1.43, 1.2, 36.12], [4.06, 1.2, 36.05], [3.18, 7.4, 33.9], [2.31, 2.44, 33.87], [1.43, 1.2, 31.71], [4.06, 1.2, 31.73], [3.18, 7.4, 29.52], [2.3, 2.44, 29.56], [1.42, 1.2, 27.32], [4.06, 1.19, 27.5]], "largest_force_eV_per_A": 0.018}, "notes_on_the_results": {"warnings": ["Alone, the slab of K₃OI has states deep in its gap, as a face that isn't fully reconstructed does. Its bare levels, the dipole and the work may therefore be far from a real surface's, and so may the line-up where the crystals hardly bond.", "The Fermi level has reached r²SCAN's own valence band, whose carriers hold it back, so the barriers are less sure. The edges are read just behind the relaxed atoms."]}, "run_times": ["structure search with the learned potential PET-MAD and D3 (61 atoms): 97 s on 16 vCPUs (AMD EPYC).", "r²SCAN+rVV10 potentials and edges of a bulk crystal in our DFT code (5 atoms): 9 s on 16 vCPUs (AMD EPYC).", "HSE06 band edges of a bulk crystal in our DFT code (5 atoms): 16 s on 16 vCPUs (Intel Xeon).", "r²SCAN+rVV10 relaxation of a slab in our DFT code, 3 runs (25 to 61 atoms): 22 to 147 s each on 16 vCPUs (AMD EPYC, Intel Xeon).", "r²SCAN+rVV10 single point of a slab in our DFT code, 3 runs (25 to 61 atoms): 31 to 228 s each on 16 vCPUs (Intel Xeon)."]}